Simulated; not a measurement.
{"property": "nucleation of a metal on a surface: a small cluster, flat against heaped", "metal": "Mo", "atoms": 6, "substrate": "W(110)", "series": ["Mo clusters on W(110), by the number of atoms", "Clusters of 6 atoms on W(110), by the metal", "Clusters of 6 Mo atoms, by the substrate"], "slab": "The slab was cut from the bulk crystal, and its lowest 48 atoms are held. Its cell has 96 atoms.", "method": "Plane-wave PAW DFT, with a dipole correction, a 3×3 k-mesh and 0.15 eV of Gaussian smearing, from which the energies are extrapolated to none. r²SCAN+rVV10 (cutoff 450 eV) chose the structures. RPBE (420 eV) and PBEsol (420 eV) relaxed those again wherever they give a value, with no wider search. Each of these has its own lattice constant. In the DFT code each final energy had a search for lower electronic states with collinear spins, which doesn't try every magnetic order. There is no spin–orbit, zero-point or thermal term, and no vibrations were calculated. The free atom is in each method's lowest state, which needn't be the real atom's.", "search": "The learned potentials PET-MAD-S v1.6.0 and PET-OMat-S v1.0.0 (with D3) relaxed 200 random, grown and altered starts, and any that split or came within 4.3 Å of its periodic image was dropped. r²SCAN+rVV10 at 450 eV on a 2×2 k-mesh shifted off Γ began to relax 12 of their low structures, and went on with 3, of which 2 had the full settings. A potential also chose some of the relaxations' steps, but every structure here ends on DFT's own forces (at most 0.06 eV/Å, or 0.08 in the other relaxed methods).", "definitions": "A cluster is heaped if an atom sits on top of others, or stands over 1.2 Å above one and clearly further from the slab, so an upright one counts. Any other is called flat, and can be tilted, puckered or even three-dimensional. Either may be a saddle. One under which a bond of the slab has parted counts apart, as reacted. Reactions, alloying and defects weren't searched for. But for their difference, the energies are of the lower of flat and heaped, and a positive binding is a gain.", "known_errors": "This method missed our own marks against measurements. In r²SCAN+rVV10, dimers' binding on metals had a median error of 47% (0.09 eV; always guessing the measured median gives 34%), too strong in 6 of 14, with the right sign in 10 of 11 changes over 0.1 eV. Lone atoms' binding, nearly all on metals, had a median error of 26% (0.53 eV; always guessing the measured median gives 15%), too strong in 21 of 26, with the right sign in 48 of 62 changes over 0.1 eV. Whether the flat cluster of six is the lower gave the observed wetting in 50 of 59 pairs, and wrongly said 'wets' in 9 and 'does not wet' in 0, while guessing that metals alone are wetted gets 50. No nitride, silica or passivated face was among these. A search of twice the effort from another seed, on 25 random pairs of this sort, ended over 0.1 eV lower for 8 of 129 structures and as much higher for 1 (by at most 1.2 eV, or 11% of that one's binding against free atoms). It found 6 forms that the first hadn't, and missed 3. With a denser mesh (and a metal one layer thicker) or a wider sheet, the binding per atom of 12 clusters of four against free atoms moved by at most 0.09 eV (2%). Heaped less flat moved by at most 0.11 eV (10% of its mean size), but for one case whose new search missed the lowest heap, by 2.0 eV.", "doubts": ["Some of these results are doubtful; see the notes after them."], "energies_eV": {"heaped less flat, for the whole cluster (positive if flat is lower)": {"r²SCAN+rVV10": 2.05, "RPBE": 1.7, "PBEsol": 2.0}, "binding per atom, against lone adatoms": {"r²SCAN+rVV10": 0.33, "RPBE": 0.27, "PBEsol": 0.44}, "binding of the last atom, against a lone adatom": {"r²SCAN+rVV10": 0.61, "RPBE": 0.51, "PBEsol": 0.83}, "energy per atom over the bulk metal": {"r²SCAN+rVV10": 0.42, "RPBE": 0.33, "PBEsol": 0.47}, "binding per atom, against free atoms": {"r²SCAN+rVV10": 5.57, "RPBE": 5.32, "PBEsol": 6.65}, "binding against two clusters, of 4 and 2 atoms": {"r²SCAN+rVV10": 0.71, "RPBE": 0.58, "PBEsol": 0.89}, "binding against two clusters, of 3 and 3 atoms": {"r²SCAN+rVV10": 1.07, "RPBE": 0.83, "PBEsol": 1.29}}, "agreement_on_the_sign": {"heaped less flat, for the whole cluster (positive if flat is lower)": "all 3 methods agree", "binding per atom, against lone adatoms": "all 3 methods agree"}, "structures_in_r²SCAN+rVV10": {"surface_cell_ang": [[10.95, -7.74], [7.3, 10.33]], "flat": {"shape": "planar", "raised_atoms": 0, "distances_between_neighbours_ang": [2.5, 2.51, 2.52, 2.67, 2.68, 2.7, 2.71, 3.04, 3.05], "each_atom's_nearest_in_the_slab_ang": ["W 2.60, W 2.64, W 2.98", "W 2.53, W 2.61", "W 2.60, W 2.64, W 2.98", "W 2.52, W 2.56", "W 2.54, W 2.61", "W 2.52, W 2.56"], "heights_over_the_clean_slab's_highest_atom_but_H_ang": [2.11, 2.05, 2.11, 2.07, 2.05, 2.07], "largest_move_of_a_slab_atom_but_H_ang": 0.1, "bader_charge_e": -0.38, "atoms'_Hirshfeld_moments_muB": [0.3, 0.2, 0.3, 0.1, 0.2, 0.1], "moment_of_the_cell_muB": 1.4, "work_function_eV": 4.13, "binding_within_the_cluster_lifted_off_and_frozen_eV": 10.82, "binding_of_that_frozen_cluster_to_the_slab_eV": 22.61, "distance_to_its_periodic_image_ang": 7.2, "atoms_from_its_middle_ang": ["Mo -1.25 -0.02 0.03", "Mo 0.39 2.55 -0.03", "Mo 1.25 0.02 0.03", "Mo -2.13 2.54 0.00", "Mo -0.38 -2.55 -0.03", "Mo 2.13 -2.54 -0.01"], "nearest_slab_atoms_ang": ["W 1.38 -3.89 -2.00", "W -1.38 3.89 -2.00", "W -0.45 1.29 -2.07", "W 0.45 -1.29 -2.06", "W -3.19 1.29 -1.98", "W 3.18 -1.29 -1.98", "W -1.36 -3.88 -2.05", "W 1.36 3.88 -2.06", "W 2.30 1.31 -2.02", "W -2.31 -1.31 -2.02", "W 4.12 -3.88 -2.01", "W -4.13 3.88 -2.01"]}, "heaped": {"shape": "three-dimensional", "raised_atoms": 1, "distances_between_neighbours_ang": [2.32, 2.34, 2.53, 2.58, 2.58, 2.67, 2.84, 2.89, 2.93, 3.22], "each_atom's_nearest_in_the_slab_ang": ["W 2.47, W 2.54", "W 2.58, W 2.63, W 2.93", "W 2.55, W 2.73", "W 2.57, W 2.77", "W 2.54, W 2.56", "W 3.87"], "heights_over_the_clean_slab's_highest_atom_but_H_ang": [1.99, 2.14, 2.07, 2.11, 2.09, 3.83], "largest_move_of_a_slab_atom_but_H_ang": 0.13, "bader_charge_e": 0.0, "atoms'_Hirshfeld_moments_muB": [0.0, 0.0, 0.0, 0.0, 0.0, 0.0], "moment_of_the_cell_muB": 0.0, "work_function_eV": 4.04, "binding_within_the_cluster_lifted_off_and_frozen_eV": 10.63, "binding_of_that_frozen_cluster_to_the_slab_eV": 20.74, "distance_to_its_periodic_image_ang": 6.9, "atoms_from_its_middle_ang": ["Mo 3.67 -1.05 -0.38", "Mo 1.15 -1.11 -0.23", "Mo 0.00 1.49 -0.30", "Mo -1.73 -0.87 -0.26", "Mo -2.66 1.54 -0.29", "Mo -0.44 0.01 1.46"], "nearest_slab_atoms_ang": ["W 2.81 -2.33 -2.32", "W 4.59 0.29 -2.33", "W -3.61 0.30 -2.28", "W -0.85 0.29 -2.38", "W -1.78 2.87 -2.28", "W 1.88 0.32 -2.25", "W 0.04 -2.31 -2.29", "W 1.00 2.92 -2.39", "W -2.72 -2.33 -2.39", "W 5.53 -2.30 -2.29", "W -4.50 2.88 -2.30"]}}, "lone_adatom": {"binding_against_the_free_atom_eV": {"r²SCAN+rVV10": 5.24, "RPBE": 5.05, "PBEsol": 6.21}, "in_r²SCAN+rVV10": {"each_atom's_nearest_in_the_slab_ang": ["W 2.44, W 2.44, W 2.79"], "heights_over_the_clean_slab's_highest_atom_but_H_ang": [1.84], "largest_move_of_a_slab_atom_but_H_ang": 0.11, "bader_charge_e": -0.09, "atoms'_Hirshfeld_moments_muB": [0.0], "moment_of_the_cell_muB": 0.0, "work_function_eV": 4.62}}, "free_atom's_unpaired_electrons": {"r²SCAN+rVV10": 6.0, "RPBE": 6.0, "PBEsol": 6.0}, "bulk_metal_cohesive_energy_eV": {"r²SCAN+rVV10": 5.99, "RPBE": 5.65, "PBEsol": 7.12}, "clean_slab_in_r²SCAN+rVV10": {"work_function_eV": 4.98}, "other_runs": "Those of the lone adatom, the clean slab and the other references are in this pair's record of two atoms, and each smaller cluster's in its own.", "notes_on_the_results": {"doubts": ["The program questioned the state or energy of the flat cluster in r²SCAN+rVV10 (unconfirmed_state)."]}, "run_times": ["search for a cluster's structures on the learned potential PET-MAD-S v1.6.0 (102 atoms): 395 s on 8 vCPUs (AMD EPYC).", "search for a cluster's structures on the learned potential PET-OMat-S v1.0.0 (102 atoms): 484 s on 8 vCPUs (AMD EPYC).", "r²SCAN+rVV10 points of a first look at a cluster (first steps chosen on PET-MAD-S v1.6.0, corrected to them), in the DFT code, 6 runs (102 atoms): 329 to 600 s each on 16 vCPUs (AMD EPYC).", "r²SCAN+rVV10 points of a first look at a cluster (first steps chosen on PET-OMat-S v1.0.0, corrected to them), in the DFT code, 6 runs (102 atoms): 268 to 508 s each on 16 vCPUs (AMD EPYC).", "r²SCAN+rVV10 points that relax a cluster (first steps chosen on PET-OMat-S v1.0.0, corrected to them), in the DFT code (102 atoms): 674 s on 8 vCPUs (AMD EPYC).", "r²SCAN+rVV10 points that relax a cluster, with the search for lower states (first steps chosen on PET-OMat-S v1.0.0, corrected to them), in the DFT code (102 atoms): 2,310 s on 32 vCPUs (Intel Xeon).", "r²SCAN+rVV10 points that relax a cluster, with the search for lower states (first steps chosen on PET-MAD-S v1.6.0, corrected to them), in the DFT code (102 atoms): 770 s on 32 vCPUs (AMD EPYC).", "RPBE points that relax a cluster, with the search for lower states (first steps chosen on PET-OMat-S v1.0.0, corrected to them), in the DFT code (102 atoms): 548 s on 32 vCPUs (AMD EPYC).", "PBEsol points that relax a cluster, with the search for lower states (first steps chosen on PET-OMat-S v1.0.0, corrected to them), in the DFT code (102 atoms): 578 s on 32 vCPUs (AMD EPYC).", "r²SCAN+rVV10 single points of a cluster lifted off its slab, with the search for lower states, in the DFT code, 2 runs (6 atoms): 442 to 632 s each on 8 vCPUs (AMD EPYC).", "RPBE points that relax a cluster, with the search for lower states (first steps chosen on PET-MAD-S v1.6.0, corrected to them), in the DFT code (102 atoms): 378 s on 32 vCPUs (Intel Xeon).", "PBEsol points that relax a cluster, with the search for lower states (first steps chosen on PET-MAD-S v1.6.0, corrected to them), in the DFT code (102 atoms): 342 s on 32 vCPUs (AMD EPYC)."]}